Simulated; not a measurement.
{"material": "Pnma Sb₂S₃(100) on P-4m2 HgCdTe₂(100) [zincblende (110)]", "family": "junctions of semiconductors and insulators", "design": {"substrate": "HgCdTe2", "film": "Sb2S3", "fit": 1}, "method": "One abrupt interface between two stoichiometric slabs in vacuum, at 0 K, with the film strained to the substrate. Indices are on the axes of each space group's standard setting. Each crystal was relaxed beforehand in r²SCAN+rVV10 in VASP. The learned potential PET-MAD ranked its faces and endings, and with D3 chose the arrangement, and but for magnetic metals and some other magnets set the film's thinning and inner displacements and each slab's far face, which DFT holds as they are. r²SCAN+rVV10 in our DFT code (PAW, 480 eV, dipole correction) relaxed up to 6 Å on each side of the interface, and the same atoms of each slab alone, for up to three pairs of endings. The values are those of the pair with the highest work of separation less the cost of its two cuts, which is the potential's less what the bare slabs gain in DFT. Band edges are those of the unstrained bulk crystals in HSE06, plus any spin–orbit shift from r²SCAN in VASP, lined up by the atoms' potentials in each slab's middle, and followed to the interface along any field there.", "check_against_measurements": {"summary": "The valence offsets were compared with published measurements on 103 pairs, whatever face was measured, and the conduction offsets on 40, many of them derived from measured gaps. They were 0.91 and 0.93 eV off (root mean square). Half of the valence offsets were within 0.38 eV, but 19 missed by over 1 eV, and the worst by 3.9 eV. Sorted afterwards, those with a face that is said to be made neutral by a partly filled plane, or with a warning of a field, did no better than predicting no change, and those with a gap of over 6 eV were about 1.2 eV off. The work and the dipole are unchecked. About a fifth of the library was added after this comparison: most of its magnets, ordered alloys and semimetals, every crystal of over 24 atoms, and those with Pr, Nd or a noble gas.", "properties": {"valence offset": {"bar": "missed, with a mean error in a change of 0.92 eV, against a bar of 0.35 and 1.76 for predicting no change", "least_change_taken_as_resolved": "0.95 eV"}, "conduction offset": {"bar": "missed, with a mean error in a change of 0.70 eV, against a bar of 0.35 and 1.42 for predicting no change", "least_change_taken_as_resolved": "0.95 eV"}}}, "warnings": ["Spin–orbit coupling may close or invert HgCdTe₂'s gap, which these edges don't allow for, so they may be out by a few tenths of an eV.", "Under this face, HgCdTe₂'s ordered cell has planes with unlike shares of Hg and Cd, where a random alloy's are alike. So its bare levels and the values belong to this ordering and ending, and needn't be the alloy's.", "HgCdTe₂ is a small ordered cell, which stands for a crystal whose mixed atoms are usually disordered. Its gap and band edges may differ from a random one's by a few tenths of an eV.", "Nothing tests how far the two crystals would react in time, or whether this interface could be grown. Other faces, endings or oxygen contents can give very different values."], "substrate": {"formula": "HgCdTe2", "space_group": "P-4m2", "lattice_lengths_A": [4.609, 4.609, 6.555], "face": "(100)", "cells_in_the_ending": 1, "outer_planes_before_relaxing": "CdTe, HgTe at 2.3 Å", "on_the_relaxed_bare_face": "each element's outermost atom lies at a depth of 0.0 Å for Te, 0.8 Å for Cd and 2.4 Å for Hg", "hse06_gap_eV": 0.43, "r2scan_rvv10_gap_without_spin_orbit_coupling_eV": 0.29, "spin_orbit_coupling_included": true, "bare_ionisation_energy_eV": 5.1, "bare_electron_affinity_eV": 4.67}, "film": {"formula": "Sb2S3", "space_group": "Pnma", "lattice_lengths_A": [11.443, 3.839, 11.22], "face": "(100)", "cells_in_the_ending": 1, "outer_planes_before_relaxing": "S, SbS at 0.8 Å, SbS at 1.9 Å, SbS at 2.8 Å", "on_the_relaxed_bare_face": "each element's outermost atom lies at a depth of 0.0 Å for S and 0.6 Å for Sb", "note": "The lattice lengths are the unstrained crystal's, and the bare levels the strained film's.", "hse06_gap_eV": 1.78, "r2scan_rvv10_gap_without_spin_orbit_coupling_eV": 1.47, "spin_orbit_coupling_included": true, "bare_ionisation_energy_eV": 5.86, "bare_electron_affinity_eV": 4.07}, "fit": "2 cells of Sb₂S₃(100) on 3 of HgCdTe₂(100), with [010] along [011], in 90.6 Å² and 140 atoms; the film is strained by +4.4% and +0.8% in the plane and −2.1% along its normal", "values": {"valence_offset_eV": -0.69, "conduction_offset_eV": 0.66, "work_of_separation_J_per_m2": 0.21, "shortest_distance_across_A": 2.72, "interface_dipole_eV": 0.06, "alignment": "straddling (type I), with the lower conduction edge in HgCdTe₂ and the higher valence edge in HgCdTe₂"}, "standard_errors": {"work_of_separation_J_per_m2": 0.01, "valence_offset_eV": 0.09, "conduction_offset_eV": 0.09, "interface_dipole_eV": 0.04, "shortest_distance_across_A": 0.34}, "definitions": {"valence_offset_eV": "The film's valence edge less the substrate's.", "conduction_offset_eV": "The film's conduction edge less the substrate's.", "work_of_separation_J_per_m2": "The energy to part the interface into two relaxed slabs, with the film still strained.", "shortest_distance_across_A": "The shortest distance between an atom of the substrate and one of the film.", "interface_dipole_eV": "How far joining raises the film's levels against the substrate's, from where a common vacuum level puts them.", "standard_errors": "Rough allowances for tied endings, a field in a slab, charge in r²SCAN's bands or a semimetal's gap on the k-mesh. They aren't statistical, and leave out the method's own error."}, "search": ["the learned potential PET-MAD, with D3's dispersion, relaxed 32 placings of 2 pairs of endings, and has a work of separation of 0.23 J/m² for this one", "HgCdTe₂ ends, before relaxing and in one cell of its face, in CdTe, HgTe at 2.3 Å", "Sb₂S₃ ends, before relaxing and in one cell of its face, in S, SbS at 0.8 Å, SbS at 1.9 Å, SbS at 2.8 Å", "HgCdTe₂'s indices are on its ordered cell's axes, and its (100) is the (110) face of its parent zincblende"], "other_endings": ["in the same DFT with HgCdTe₂ ending in HgTe, CdTe at 2.3 Å, which ranks 0.02 J/m² behind: valence offset −0.51 eV, conduction offset +0.84 eV, dipole +0.14 eV and work of separation 0.20 J/m², with a bare ionisation energy of 5.21 eV for HgCdTe₂ and S–Te nearest across (its joined cell's furthest atom, of Hg, moved 0.83 Å)", "another pair of endings ties with the first, in this ranking or in the potential's alone, so its values could have come first"], "bonding": "shortest distance across 2.72 Å (S–Cd, the film's atom first); contacts within 1.17 times their covalent radii and 0.7 Å of both atoms' shortest: S–Cd 1.1 per nm² at 2.72 Å, Sb–Te 1.1 per nm² at 3.18 Å", "structure": {"cell_A": [[4.609, 6.555, 0.0], [-9.218, 6.555, 0.0], [0.0, 0.0, 60.48]], "symbols": "Hg Te Cd Te Hg Te Cd Te Hg Te Cd Te Hg Te Cd Te Hg Te Cd Te Hg Te Cd Te Hg Te Cd Te Hg Te Cd Te Hg Te Cd Te Hg Te Cd Te Hg Te Cd Te Hg Te Cd Te Hg Te Cd Te Hg Te Cd Te Hg Te Cd Te S Sb S S Sb Sb S S Sb S S Sb S S Sb Sb S S Sb S S Sb S S Sb Sb S S Sb S S Sb S S Sb Sb S S Sb S S Sb S S Sb Sb S S Sb S S Sb S S Sb Sb S S Sb S S Sb S S Sb Sb S S Sb S S Sb S S Sb Sb S S Sb S", "substrate_atoms": 60, "positions_from_the_learned_potential_A": [[-4.61, 6.11, 8.61], [-2.31, 11.33, 7.81], [-2.3, 9.91, 10.25], [-4.61, 8.26, 10.35], [-4.61, 6.56, 12.63], [-2.3, 11.46, 12.63], [-2.3, 9.83, 14.94], [-4.61, 8.2, 14.94], [-4.61, 6.56, 17.24], [-2.3, 11.46, 17.24], [-2.3, 9.83, 19.55], [-4.61, 8.2, 19.55], [-4.61, 6.56, 21.85], [-2.3, 11.46, 21.85], [-2.3, 9.83, 24.15], [-4.61, 8.2, 24.15], [-4.55, 6.72, 26.65], [-6.93, 5.13, 26.27], [-2.54, 9.62, 28.04], [-4.6, 8.13, 29.11], [-4.61, 12.66, 8.61], [2.3, 4.78, 7.81], [2.31, 3.36, 10.25], [0.0, 1.7, 10.35], [0.0, 0.0, 12.63], [2.3, 4.91, 12.63], [2.3, 3.28, 14.94], [-0.0, 1.65, 14.94], [0.0, 0.0, 17.24], [2.3, 4.91, 17.24], [2.3, 3.28, 19.55], [-0.0, 1.65, 19.55], [0.0, 0.0, 21.85], [2.3, 4.91, 21.85], [2.3, 3.28, 24.15], [-0.0, 1.65, 24.15], [-0.08, 0.17, 26.54], [2.32, 4.89, 26.46], [-6.98, 9.41, 28.37], [0.04, 1.35, 29.01], [-0.0, 6.11, 8.61], [-2.31, 4.78, 7.81], [-2.3, 3.36, 10.25], [0.0, 8.26, 10.35], [0.0, 6.56, 12.63], [-2.3, 4.91, 12.63], [-2.3, 3.28, 14.94], [0.0, 8.2, 14.94], [0.0, 6.56, 17.24], [-2.3, 4.91, 17.24], [-2.3, 3.28, 19.55], [0.0, 8.2, 19.55], [0.0, 6.56, 21.85], [-2.3, 4.91, 21.85], [-2.3, 3.28, 24.15], [0.0, 8.2, 24.15], [-0.04, 6.43, 26.4], [-2.36, 4.87, 26.52], [-2.2, 2.96, 28.59], [-0.15, 8.31, 28.5], [-5.8, 7.93, 52.67], [-5.98, 10.5, 52.03], [-2.34, 7.94, 51.92], [0.56, 3.4, 50.98], [-4.37, 6.92, 50.77], [-0.08, 6.32, 50.13], [-5.29, 10.03, 49.76], [-2.28, 5.42, 49.13], [1.36, 2.82, 48.74], [1.1, 5.47, 48.11], [-4.59, 7.07, 47.08], [-2.04, 7.74, 46.46], [-5.7, 10.31, 46.15], [-1.77, 5.07, 45.39], [-5.87, 7.98, 45.1], [1.27, 5.38, 44.49], [-2.83, 8.29, 44.2], [1.12, 3.04, 43.44], [-2.57, 5.6, 43.13], [0.0, 6.29, 42.51], [-5.75, 7.91, 41.47], [-6.02, 10.5, 40.85], [-2.33, 7.96, 40.55], [0.65, 3.37, 39.78], [-4.47, 7.02, 39.49], [-0.09, 6.33, 38.88], [-5.21, 9.98, 38.59], [-2.24, 5.4, 37.84], [1.45, 2.83, 37.52], [1.19, 5.43, 36.9], [-4.63, 7.03, 35.91], [-1.76, 7.74, 35.11], [-5.51, 10.3, 34.94], [-1.63, 5.19, 34.11], [-5.48, 8.0, 33.82], [1.34, 5.33, 33.25], [-2.96, 8.32, 33.0], [1.2, 3.02, 32.13], [-2.65, 5.57, 31.93], [0.27, 6.2, 31.2], [-3.5, 11.21, 52.67], [-8.29, 7.22, 52.03], [-4.65, 4.66, 51.92], [2.86, 6.68, 50.98], [-2.07, 10.19, 50.77], [-2.39, 3.04, 50.13], [-7.59, 6.75, 49.76], [0.02, 8.7, 49.13], [3.67, 6.1, 48.74], [-1.2, 2.19, 48.11], [-2.29, 10.35, 47.08], [-4.34, 4.46, 46.46], [-8.01, 7.03, 46.15], [0.54, 8.35, 45.39], [-3.56, 11.25, 45.1], [-1.03, 2.11, 44.49], [-5.13, 5.01, 44.2], [3.42, 6.32, 43.44], [-0.27, 8.87, 43.13], [-2.3, 3.01, 42.51], [-3.44, 11.19, 41.47], [-8.32, 7.22, 40.85], [-4.64, 4.68, 40.55], [2.95, 6.64, 39.78], [-2.17, 10.29, 39.49], [-2.39, 3.05, 38.88], [-7.52, 6.7, 38.59], [0.06, 8.67, 37.84], [3.76, 6.11, 37.52], [-1.12, 2.15, 36.9], [-2.16, 10.48, 35.76], [-4.35, 4.55, 35.24], [-8.07, 7.04, 34.88], [0.52, 8.31, 34.1], [-3.56, 11.32, 33.78], [-0.56, 1.8, 33.47], [-5.0, 5.11, 32.91], [3.58, 6.25, 32.19], [-0.09, 8.66, 31.66], [-2.37, 3.06, 31.3]], "relaxed_positions_A": [[-4.61, 6.11, 8.61], [-2.31, 11.33, 7.81], [-2.3, 9.91, 10.25], [-4.61, 8.26, 10.35], [-4.61, 6.56, 12.63], [-2.3, 11.46, 12.63], [-2.3, 9.83, 14.94], [-4.61, 8.2, 14.94], [-4.61, 6.56, 17.24], [-2.3, 11.46, 17.24], [-2.3, 9.83, 19.55], [-4.61, 8.2, 19.55], [-4.61, 6.56, 21.85], [-2.3, 11.46, 21.85], [-2.3, 9.83, 24.15], [-4.61, 8.2, 24.15], [-4.55, 6.73, 26.64], [-6.92, 5.12, 26.28], [-2.54, 9.6, 28.04], [-4.6, 8.12, 29.1], [-4.61, 12.66, 8.61], [2.3, 4.78, 7.81], [2.31, 3.36, 10.25], [0.0, 1.7, 10.35], [0.0, 0.0, 12.63], [2.3, 4.91, 12.63], [2.3, 3.28, 14.94], [0.0, 1.65, 14.94], [0.0, 0.0, 17.24], [2.3, 4.91, 17.24], [2.3, 3.28, 19.55], [0.0, 1.65, 19.55], [0.0, 0.0, 21.85], [2.3, 4.91, 21.85], [2.3, 3.28, 24.15], [0.0, 1.65, 24.15], [-0.06, 0.17, 26.53], [2.33, 4.9, 26.46], [-6.96, 9.4, 28.33], [0.06, 1.34, 29.0], [-0.0, 6.11, 8.61], [-2.31, 4.78, 7.81], [-2.3, 3.36, 10.25], [0.0, 8.26, 10.35], [0.0, 6.56, 12.63], [-2.3, 4.91, 12.63], [-2.3, 3.28, 14.94], [0.0, 8.2, 14.94], [0.0, 6.56, 17.24], [-2.3, 4.91, 17.24], [-2.3, 3.28, 19.55], [0.0, 8.2, 19.55], [0.0, 6.56, 21.85], [-2.3, 4.91, 21.85], [-2.3, 3.28, 24.15], [0.0, 8.2, 24.15], [-0.04, 6.42, 26.38], [-2.35, 4.87, 26.52], [-2.17, 2.95, 28.58], [-0.13, 8.31, 28.48], [-5.81, 7.94, 52.66], [-5.99, 10.51, 52.03], [-2.36, 7.94, 51.91], [0.55, 3.41, 50.97], [-4.38, 6.92, 50.76], [-0.09, 6.33, 50.12], [-5.3, 10.03, 49.75], [-2.3, 5.43, 49.12], [1.35, 2.83, 48.73], [1.09, 5.47, 48.1], [-4.6, 7.08, 47.07], [-2.05, 7.75, 46.45], [-5.71, 10.32, 46.14], [-1.78, 5.08, 45.38], [-5.88, 7.98, 45.09], [1.26, 5.39, 44.48], [-2.84, 8.3, 44.19], [1.11, 3.05, 43.43], [-2.58, 5.6, 43.12], [-0.01, 6.3, 42.5], [-5.76, 7.92, 41.47], [-6.03, 10.51, 40.84], [-2.34, 7.97, 40.54], [0.63, 3.38, 39.77], [-4.48, 7.02, 39.48], [-0.1, 6.34, 38.87], [-5.22, 9.99, 38.58], [-2.25, 5.4, 37.83], [1.44, 2.84, 37.51], [1.17, 5.44, 36.89], [-4.64, 7.04, 35.92], [-1.75, 7.74, 35.11], [-5.53, 10.31, 34.94], [-1.62, 5.19, 34.11], [-5.47, 8.01, 33.82], [1.3, 5.34, 33.26], [-2.96, 8.31, 33.01], [1.2, 3.02, 32.14], [-2.65, 5.57, 31.93], [0.29, 6.2, 31.18], [-3.51, 11.22, 52.66], [-8.3, 7.23, 52.03], [-4.66, 4.67, 51.91], [2.85, 6.68, 50.97], [-2.08, 10.2, 50.76], [-2.4, 3.05, 50.12], [-7.6, 6.76, 49.75], [0.01, 8.71, 49.12], [3.66, 6.1, 48.73], [-1.21, 2.2, 48.1], [-2.3, 10.36, 47.07], [-4.35, 4.47, 46.45], [-8.02, 7.04, 46.14], [0.53, 8.35, 45.38], [-3.57, 11.26, 45.09], [-1.04, 2.11, 44.48], [-5.14, 5.02, 44.19], [3.41, 6.33, 43.43], [-0.28, 8.88, 43.12], [-2.31, 3.02, 42.5], [-3.45, 11.2, 41.47], [-8.33, 7.23, 40.84], [-4.65, 4.69, 40.54], [2.94, 6.65, 39.77], [-2.18, 10.3, 39.48], [-2.4, 3.06, 38.87], [-7.53, 6.71, 38.58], [0.05, 8.68, 37.83], [3.74, 6.11, 37.51], [-1.13, 2.16, 36.89], [-2.17, 10.49, 35.76], [-4.36, 4.57, 35.26], [-8.09, 7.05, 34.9], [0.53, 8.28, 34.11], [-3.58, 11.34, 33.78], [-0.57, 1.81, 33.46], [-4.99, 5.1, 32.91], [3.59, 6.25, 32.21], [-0.07, 8.64, 31.65], [-2.37, 3.05, 31.29]], "largest_force_eV_per_A": 0.022}, "run_times": ["structure search with the learned potential PET-MAD and D3 (140 atoms): 246 s on 16 vCPUs (Intel Xeon).", "r²SCAN+rVV10 potentials and edges of a bulk crystal in our DFT code, 2 runs (4 to 20 atoms): 4 to 6 s each on 16 vCPUs (AMD EPYC).", "HSE06 band edges of a bulk crystal in our DFT code, 2 runs (4 to 20 atoms): 8 to 18 s each on 16 vCPUs (AMD EPYC).", "r²SCAN+rVV10 relaxation of a slab in our DFT code, 5 runs (60 to 140 atoms): 44 to 415 s each on 16 vCPUs (AMD EPYC, Intel Xeon).", "r²SCAN+rVV10 single point of a slab in our DFT code, 5 runs (60 to 140 atoms): 47 to 455 s each on 16 vCPUs (AMD EPYC, Intel Xeon)."]}